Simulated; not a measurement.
{"series": "The (110) films of W (bcc)", "what_changes": "the thickness", "about": "These values are gathered from the members' own records, and the series may have further members that aren't given here. A pair of members is compared in the methods that have both. The methods disagree on it if two put it in opposite orders, each by more than any stated margin, and it's otherwise too close to tell if one is within that margin. Signs are counted likewise. A percentage is null where the mean size is within the margin. Agreement between methods doesn't show that they're right.", "quantities": [{"quantity": "the ballistic conductance per area along [1-1-1], in 1/(fΩ m²)", "methods_and_checks": ["Plane-wave DFT in VASP, for perfect, free-standing cuts through the crystal, relaxed in r²SCAN in their shortest repeat, and scaled to each other method's lattice. PBEsol+SOC has spin–orbit coupling. Sizes are nominal. The ballistic conductance counts the open channels at 300 K, and isn't a resistivity. It hasn't been checked against measurements."], "members": [{"member": "0.22 nm, of W", "r²SCAN": 3.07, "PBEsol": 3.26, "RPBE": 3.15, "PBEsol+SOC": 2.9}, {"member": "0.45 nm, of W2", "r²SCAN": 1.43, "PBEsol": 1.57, "RPBE": 1.44, "PBEsol+SOC": 1.36}, {"member": "0.67 nm, of W3", "r²SCAN": 1.34, "PBEsol": 1.49, "RPBE": 1.38, "PBEsol+SOC": 1.37}, {"member": "0.90 nm, of W4", "r²SCAN": 1.28, "PBEsol": 1.36, "RPBE": 1.29, "PBEsol+SOC": 1.27}, {"member": "1.12 nm, of W5", "r²SCAN": 1.13, "PBEsol": 1.23, "RPBE": 1.15, "PBEsol+SOC": 1.12}, {"member": "1.35 nm, of W6", "r²SCAN": 1.04, "PBEsol": 1.16, "RPBE": 1.08, "PBEsol+SOC": 1.08}, {"member": "1.79 nm, of W8", "r²SCAN": 1.01, "PBEsol": 1.09, "RPBE": 1.03, "PBEsol+SOC": 1.0}, {"member": "2.24 nm, of W10", "r²SCAN": 0.943, "PBEsol": 1.05, "RPBE": 0.967, "PBEsol+SOC": 0.951}, {"member": "2.92 nm, of W13", "r²SCAN": 0.921, "PBEsol": 1.02, "RPBE": 0.937, "PBEsol+SOC": 0.947}, {"member": "4.04 nm, of W18", "r²SCAN": 0.883, "PBEsol": 0.985, "RPBE": 0.903, "PBEsol+SOC": 0.908}, {"member": "4.94 nm, of W22", "r²SCAN": 0.87, "PBEsol": 0.983, "RPBE": 0.89, "PBEsol+SOC": 0.897}], "agreement": {"margin": 0.03, "all methods": {"on_each_member's_sign": {"agree": 11, "disagree": 0}, "on_each_pair's_order": {"agree": 51, "disagree": 0, "too_close_to_tell": 4}}, "PBEsol against r²SCAN": {"on_each_member's_sign": {"agree": 11, "disagree": 0}, "on_each_pair's_order": {"agree": 52, "disagree": 0, "too_close_to_tell": 3}, "mean_difference": 0.116, "mean_absolute_difference_as_percent_of_the_mean_size": 9.2, "mean_absolute_difference_in_changes_between_members_as_percent_of_their_mean_size": 6.6}, "RPBE against r²SCAN": {"on_each_member's_sign": {"agree": 11, "disagree": 0}, "on_each_pair's_order": {"agree": 52, "disagree": 0, "too_close_to_tell": 3}, "mean_difference": 0.0273, "mean_absolute_difference_as_percent_of_the_mean_size": 2.2, "mean_absolute_difference_in_changes_between_members_as_percent_of_their_mean_size": 3.6}, "PBEsol+SOC against r²SCAN": {"on_each_member's_sign": {"agree": 11, "disagree": 0}, "on_each_pair's_order": {"agree": 51, "disagree": 0, "too_close_to_tell": 4}, "mean_difference": -0.0104, "mean_absolute_difference_as_percent_of_the_mean_size": 3.1, "mean_absolute_difference_in_changes_between_members_as_percent_of_their_mean_size": 10.9}}}, {"quantity": "the ballistic conductance per area along [001], in 1/(fΩ m²)", "methods_and_checks": ["Plane-wave DFT in VASP, for perfect, free-standing cuts through the crystal, relaxed in r²SCAN in their shortest repeat, and scaled to each other method's lattice. PBEsol+SOC has spin–orbit coupling. Sizes are nominal. The ballistic conductance counts the open channels at 300 K, and isn't a resistivity. It hasn't been checked against measurements."], "members": [{"member": "0.22 nm, of W", "r²SCAN": 3.26, "PBEsol": 3.42, "RPBE": 3.32, "PBEsol+SOC": 3.17}, {"member": "0.45 nm, of W2", "r²SCAN": 1.53, "PBEsol": 1.68, "RPBE": 1.53, "PBEsol+SOC": 1.5}, {"member": "0.67 nm, of W3", "r²SCAN": 1.27, "PBEsol": 1.44, "RPBE": 1.31, "PBEsol+SOC": 1.31}, {"member": "0.90 nm, of W4", "r²SCAN": 1.38, "PBEsol": 1.44, "RPBE": 1.38, "PBEsol+SOC": 1.3}, {"member": "1.12 nm, of W5", "r²SCAN": 1.22, "PBEsol": 1.28, "RPBE": 1.2, "PBEsol+SOC": 1.12}, {"member": "1.35 nm, of W6", "r²SCAN": 1.1, "PBEsol": 1.2, "RPBE": 1.12, "PBEsol+SOC": 1.11}, {"member": "1.79 nm, of W8", "r²SCAN": 1.07, "PBEsol": 1.13, "RPBE": 1.08, "PBEsol+SOC": 1.03}, {"member": "2.24 nm, of W10", "r²SCAN": 0.995, "PBEsol": 1.08, "RPBE": 1.0, "PBEsol+SOC": 0.959}, {"member": "2.92 nm, of W13", "r²SCAN": 0.975, "PBEsol": 1.06, "RPBE": 0.994, "PBEsol+SOC": 0.973}, {"member": "4.04 nm, of W18", "r²SCAN": 0.918, "PBEsol": 1.02, "RPBE": 0.938, "PBEsol+SOC": 0.936}, {"member": "4.94 nm, of W22", "r²SCAN": 0.915, "PBEsol": 1.02, "RPBE": 0.934, "PBEsol+SOC": 0.934}], "agreement": {"margin": 0.03, "all methods": {"on_each_member's_sign": {"agree": 11, "disagree": 0}, "on_each_pair's_order": {"agree": 48, "disagree": 0, "too_close_to_tell": 7}}, "PBEsol against r²SCAN": {"on_each_member's_sign": {"agree": 11, "disagree": 0}, "on_each_pair's_order": {"agree": 51, "disagree": 0, "too_close_to_tell": 4}, "mean_difference": 0.103, "mean_absolute_difference_as_percent_of_the_mean_size": 7.8, "mean_absolute_difference_in_changes_between_members_as_percent_of_their_mean_size": 7.9}, "RPBE against r²SCAN": {"on_each_member's_sign": {"agree": 11, "disagree": 0}, "on_each_pair's_order": {"agree": 52, "disagree": 0, "too_close_to_tell": 3}, "mean_difference": 0.0157, "mean_absolute_difference_as_percent_of_the_mean_size": 1.5, "mean_absolute_difference_in_changes_between_members_as_percent_of_their_mean_size": 4.1}, "PBEsol+SOC against r²SCAN": {"on_each_member's_sign": {"agree": 11, "disagree": 0}, "on_each_pair's_order": {"agree": 48, "disagree": 0, "too_close_to_tell": 7}, "mean_difference": -0.0265, "mean_absolute_difference_as_percent_of_the_mean_size": 3.2, "mean_absolute_difference_in_changes_between_members_as_percent_of_their_mean_size": 9.7}}}, {"quantity": "the excess energy over the bulk and any surplus element, for the nominal surface, as a mean of both faces, in J/m²", "methods_and_checks": ["Plane-wave DFT in VASP, for perfect, free-standing cuts through the crystal, relaxed in r²SCAN in their shortest repeat, and scaled to each other method's lattice. PBEsol+SOC has spin–orbit coupling. Sizes are nominal. The ballistic conductance counts the open channels at 300 K, and isn't a resistivity. It hasn't been checked against measurements."], "members": [{"member": "0.22 nm, of W", "r²SCAN": 4.02, "PBEsol": 4.06, "RPBE": 3.55}, {"member": "0.45 nm, of W2", "r²SCAN": 3.35, "PBEsol": 3.42, "RPBE": 2.93}, {"member": "0.67 nm, of W3", "r²SCAN": 3.61, "PBEsol": 3.67, "RPBE": 3.18}, {"member": "0.90 nm, of W4", "r²SCAN": 3.53, "PBEsol": 3.57, "RPBE": 3.1}, {"member": "1.12 nm, of W5", "r²SCAN": 3.55, "PBEsol": 3.6, "RPBE": 3.12}, {"member": "1.35 nm, of W6", "r²SCAN": 3.52, "PBEsol": 3.56, "RPBE": 3.09}, {"member": "1.79 nm, of W8", "r²SCAN": 3.53, "PBEsol": 3.58, "RPBE": 3.1}, {"member": "2.24 nm, of W10", "r²SCAN": 3.53, "PBEsol": 3.58, "RPBE": 3.1}, {"member": "2.92 nm, of W13", "r²SCAN": 3.53, "PBEsol": 3.58, "RPBE": 3.1}, {"member": "4.04 nm, of W18", "r²SCAN": 3.53, "PBEsol": 3.58, "RPBE": 3.1}, {"member": "4.94 nm, of W22", "r²SCAN": 3.54, "PBEsol": 3.58, "RPBE": 3.11}], "agreement": {"margin": 0.03, "all methods": {"on_each_member's_sign": {"agree": 11, "disagree": 0}, "on_each_pair's_order": {"agree": 27, "disagree": 0, "too_close_to_tell": 28}}, "PBEsol against r²SCAN": {"on_each_member's_sign": {"agree": 11, "disagree": 0}, "on_each_pair's_order": {"agree": 27, "disagree": 0, "too_close_to_tell": 28}, "mean_difference": 0.0491, "mean_absolute_difference_as_percent_of_the_mean_size": 1.4, "mean_absolute_difference_in_changes_between_members_as_percent_of_their_mean_size": 7.4}, "RPBE against r²SCAN": {"on_each_member's_sign": {"agree": 11, "disagree": 0}, "on_each_pair's_order": {"agree": 27, "disagree": 0, "too_close_to_tell": 28}, "mean_difference": -0.433, "mean_absolute_difference_as_percent_of_the_mean_size": 12.1, "mean_absolute_difference_in_changes_between_members_as_percent_of_their_mean_size": 6.6}}}]}